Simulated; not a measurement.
{"title": "Electromigration barriers: the Ca vacancy in Al4Ca", "crystal": {"formula": "Al4Ca", "structure": "space group I4/mmm", "space group": "I4/mmm (139)", "r²SCAN conventional cell's edges in Å, and its angles": [4.333, 4.333, 11.192, 90.0, 90.0, 90.0]}, "method": "Plane-wave PAW DFT in our DFT code, in a periodic cell of 125 sites, at the perfect crystal's lattice at 0 K, with no spin–orbit coupling or zero-point energy. The learned potential PET-MAD proposed the starting structures, and gives none of the values. Structures and vibrations are r²SCAN's, without spin, with 0.25 eV of Gaussian smearing and k-points about 0.21 Å⁻¹ apart. Energies are single points on an interpolated mesh that is three times as fine, extrapolated from 0.15 eV of smearing to none, each with a search for lower electronic and magnetic states at 0.29 Å⁻¹. PBEsol and RPBE take those structures, scaled to their own volumes of the crystal. The smooth cutoff's middle is 360 eV in r²SCAN and 360 eV in the others. Each energy is corrected to zero pressure, by r²SCAN's stress and bulk modulus.", "lab_check": "This method missed its lab check. The main method differed from the measured values of 12 energies of vacancies' formation and migration by 12% on average; 5 elements' activation energies of self-diffusion by 3% on average; 5 elements' diffusion coefficients at high temperatures by a factor of 6.9 on average (all too low); 7 tracers' activation energies in compounds by 27% on average (5 too high); and 4 tracers' diffusion coefficients in compounds by a factor of 110 on average (all too low). Those are in Al, Co, Cu, Mo, MoSi2, Ni2Si, Ni3Al, NiAl, TiAl and W, and we found no firm value for Ru, Rh or Ir. Only the compounds' tracers were outside our limits. Compounds were taken as exactly stoichiometric, though a slight excess of one element can move their energies by more than these misses.", "our_tests": "In r²SCAN, in five or six crystals of high symmetry, cells of over twice the size moved 24 single defects' formation energies by 2% on average (0.13 eV at most), and 10 vacancies' barriers by 2% (0.08 eV). One of those cells' 9 searches for an interstitial missed its lowest form, by 0.2 eV. Denser k-points moved such energies by under 1% on average, and prefactors by up to threefold. A second search, on another potential, repeated 20 of 20 defects' barriers, and VASP's single points differed on 13 by under 1% on average (0.04 eV at most). A search can still miss a lower form or route. ", "about": "As this defect travels it carries 1 Ca atom the other way. A migration barrier is the highest saddle of the lowest route found on which the defect advances without end, over the lowest form that has the same atoms, which needn't lie on that route. How much it carries depends on its number too, so the activation energy adds its formation energy, with atoms taken from or given to the bulk. That is an effective energy at 300 °C, with the chemical potentials that the bulk's single defects set at the exact composition. Rates are from classical harmonic transition-state theory, with the forms in equilibrium with each other, and are poor for barriers under about 0.15 eV. All methods use r²SCAN's vibrations of all the free atoms, in which any mode under 1.0 THz counts as that, but for a saddle's unstable one. Diffusion is that of a walk on the listed hops. A hop with no prefactor of its own takes that of r²SCAN's limiting one, and a form with no vibrations of its own takes the entropy of r²SCAN's lowest. The walk's count of parallel paths can be threefold off. The temperatures stand for a working chip, an accelerated test and the hottest step in making its wiring, at zero pressure. The current's force isn't calculated here. Lengths are in Å, volumes in Å³, charges in e and moments in μB. Bader charges are rough, and are left out where the program found their basins unstable.", "search": {"about": "The potential tried hops of near atoms of either element into an empty site, and of two in a chain where one alone fell back. The defect had to stay within about 5 Å across, with at most three further misplaced atoms or empty sites. It sought no saddle over 7 eV. r²SCAN screened the likely hops by single points, and refined the lowest routes by climbing-image elastic bands.", "on the potential": {"forms": 48, "elastic bands": 588}, "in r²SCAN": {"single points": 3, "relaxations": 1, "elastic bands": 1}}, "effective formation energy of its lowest form, eV": {"r²SCAN": 0.65, "PBEsol": 0.62, "RPBE": 0.46, "spread": "0.19 eV, or 34% of their mean size"}, "supercell": [[0.0, 0.0, -11.1918], [10.8328, -10.8328, -5.5959], [-10.8328, -10.8328, 5.5959]], "perfect crystal, in r²SCAN": {"Al": {}, "Ca": {}}, "forms, with energies over each method's lowest": [{"form": 1, "energy, eV": {"r²SCAN": 0.0, "PBEsol": 0.0, "RPBE": 0.0}, "in r²SCAN": {"parts": [{"part": "Ca vacancy", "neighbours": {"Al": "8 at 3.27, 8 at 3.55"}, "neighbours in the perfect cell": {"Al": "8 at 3.32, 8 at 3.54"}}], "structure": {"elements, in order": "Al100Ca24", "positions": [[-2.1667, -13.0056, -2.7834], [-2.167, -15.166, -1.2572], [-2.1664, -15.1657, -9.9347], [-0.0064, -15.166, -2.7832], [-0.0063, -15.1656, -8.4083], [-0.0359, -17.2958, -6.8632], [-0.037, -17.2956, -4.3291], [2.1466, -17.341, -8.3889], [2.1458, -12.9909, -2.8029], [2.1665, -15.166, -1.2708], [2.1664, -15.166, -9.9211], [4.3294, -15.1659, -2.7991], [4.3331, -10.8326, -8.3938], [4.3232, -12.9991, -6.8677], [4.323, -12.9993, -4.3239], [6.4956, -12.9949, -8.3938], [-6.4997, -8.6663, -2.7981], [-6.5056, -10.8266, -1.2676], [-6.5062, -10.8261, 1.2674], [-4.3414, -10.8534, -2.8033], [-4.3415, -10.8531, -8.389], [-4.2962, -13.0359, -6.8633], [-4.2966, -13.0362, -4.3293], [-2.1662, -13.0053, -8.4086], [-2.167, -8.6702, -2.7991], [-2.1665, -10.833, -1.2707], [-2.1664, -10.8325, -9.9211], [0.0086, -10.8534, -2.8029], [0.0084, -10.853, -8.3886], [-0.0364, -13.0357, -6.8629], [-0.0368, -13.0361, -4.3288], [2.1462, -12.991, -8.3888], [2.1662, -8.6662, -2.7978], [2.173, -10.8266, -1.2674], [2.1728, -10.8265, -9.9241], [4.3333, -10.8329, -2.7978], [4.3536, -6.5079, -8.399], [4.327, -8.6721, -6.8634], [4.3262, -8.6728, -4.3283], [6.4912, -8.6455, -8.399], [6.491, -8.6457, -13.9849], [6.5, -10.8228, -12.4638], [6.4994, -10.8227, -9.92], [8.6667, -10.8293, -13.9884], [-2.1668, -17.3261, -2.7838], [8.6661, -8.6657, -6.8666], [8.666, -8.6667, -15.5169], [0.0085, -19.4781, -2.8029], [2.1456, -17.341, -2.8031], [-8.6597, -8.6726, 4.3283], [-8.66, -8.6728, -4.3284], [-6.4995, -8.6659, 2.7979], [4.3293, -15.1657, -8.3928], [-6.5093, -6.4996, -1.272], [-6.5097, -6.4995, 1.2719], [-4.337, -6.5041, -2.798], [-4.3375, -6.5038, -8.3938], [-4.3328, -8.6763, -6.868], [-4.3334, -8.6762, -4.3242], [-2.1662, -8.6698, -8.3927], [-2.167, -4.333, -2.798], [-2.1662, -6.5003, -1.2723], [-2.1667, -6.5003, -9.9192], [0.0043, -6.5037, -2.7978], [0.0043, -6.5039, -8.3937], [0.0002, -8.676, -6.8675], [-0.0005, -8.6762, -4.3237], [2.1666, -8.6663, -8.3937], [2.1697, -4.3331, -2.7966], [2.1768, -6.4997, -1.2719], [2.1765, -6.4998, -9.9198], [4.3539, -6.5083, -2.793], [-6.4791, -12.9911, -2.803], [4.3337, -4.3332, -6.8664], [4.3322, -4.333, -4.3249], [-4.327, -15.166, -2.7839], [-4.327, -15.1659, -8.4089], [6.537, -6.4631, -12.4595], [6.5361, -6.4631, -9.9254], [-2.166, -17.3263, -8.4088], [6.4953, -12.9954, -13.9896], [-4.3335, -4.3331, -6.8682], [-4.3341, -4.3332, -4.3234], [-2.1662, -4.3332, -8.3938], [8.6658, -10.8288, -8.3948], [-2.1663, -2.1658, -1.2724], [-2.1668, -2.166, -9.9192], [0.0044, -2.1623, -2.7977], [0.0042, -2.1622, -8.3937], [0.001, -4.3329, -6.8683], [0.0002, -4.333, -4.3234], [2.1708, -4.3332, -8.3947], [-8.6662, -10.8329, 2.7981], [2.1767, -2.1665, -1.2717], [2.1765, -2.1668, -9.9197], [-6.4791, -12.9906, 2.803], [0.0084, -19.4786, -8.3889], [0.0004, 0.0101, -6.8675], [-0.0002, 0.0102, -4.3236], [-8.6661, -10.8329, -2.7979], [0.0017, -17.3343, 0.0], [2.1522, -15.1658, -5.5961], [4.3302, -12.9959, -11.1917], [-6.4784, -10.8541, -5.5961], [-4.3348, -12.9975, -0.0006], [-2.1666, -10.8472, -5.5959], [0.0016, -12.9977, 0.0003], [2.1452, -10.8539, -5.5957], [4.3542, -8.6451, -11.1921], [6.4961, -10.8299, -5.5955], [8.6664, -8.6518, -11.1916], [-8.6873, -8.6449, 0.0], [-6.5025, -6.5032, -5.5959], [-4.3365, -8.6691, 0.0002], [-2.1666, -6.505, -5.5958], [0.0035, -8.6692, 0.0], [2.1693, -6.5031, -5.5954], [4.3476, -4.333, -11.1918], [6.4978, -6.5013, -5.5968], [-4.3384, -4.3331, 0.0], [-2.1666, -2.1611, -5.5958], [0.0055, -4.3331, 0.0002], [2.1696, -2.163, -5.5955], [0.0035, 0.0028, 0.0002]]}}}], "hops, with energies likewise": [{"hop": 1, "from form": 1, "to form": 1, "moves": ["Ca goes 4.3 Å along about ⟨100⟩, from Ca's site to Ca's site"], "saddle, eV": {"r²SCAN": 2.95, "PBEsol": 2.79, "RPBE": 2.59}, "r²SCAN Vineyard prefactor from form 1, THz": 2.5}], "directions": {"in the basal plane": {"the hops in one period of r²SCAN's route, each in some orientation and sense": [1], "limiting hop": {"r²SCAN": 1, "PBEsol": 1, "RPBE": 1}, "migration barrier, eV": {"r²SCAN": 2.95, "PBEsol": 2.79, "RPBE": 2.59, "spread": "0.36 eV, or 13% of their mean size"}, "activation energy, with its formation, eV": {"r²SCAN": 3.6, "PBEsol": 3.4, "RPBE": 3.05, "spread": "0.55 eV, or 17% of their mean size"}, "r²SCAN migration volume": 23.4, "rates": {"r²SCAN unstable mode, i THz": 4.4, "r²SCAN Vineyard prefactor from form 1, in the fixed cell, THz": 2.5, "prefactor with thermal expansion, as used, THz": 350.0, "log10 of the passages over one such saddle each way, per second, over the number of defects in the lowest form": {"100 °C": {"r²SCAN": -25.3, "PBEsol": -23.1, "RPBE": -20.4, "spread": 4.9}, "300 °C": {"r²SCAN": -11.4, "PBEsol": -10.0, "RPBE": -8.2, "spread": 3.2}, "400 °C": {"r²SCAN": -7.5, "PBEsol": -6.3, "RPBE": -4.8, "spread": 2.7}}}, "log10 of the defect's own diffusion coefficient at 300 °C, in cm²/s": {"r²SCAN": -26.1, "PBEsol": -24.7, "RPBE": -23.0}, "limiting saddle, in r²SCAN": {"moving atoms": [{"element": "Ca", "off the straight line": 0.0, "neighbours": {"Al": "4 at 2.81, 2 at 2.90"}}], "structure": {"elements, in order": "Al100Ca24", "positions": [[-2.174, -12.9809, -2.7698], [-2.1694, -15.1658, -1.2558], [-2.1693, -15.1659, -9.9358], [-0.0001, -15.1659, -2.6926], [0.0, -15.1659, -8.4988], [-0.0002, -17.618, -6.9642], [0.0001, -17.6181, -4.2277], [2.1741, -17.3509, -8.422], [2.1744, -12.981, -2.7699], [2.1692, -15.1658, -1.2557], [2.1694, -15.1658, -9.9357], [4.3193, -15.1659, -2.7874], [4.349, -10.8488, -8.3695], [4.2888, -13.0404, -6.8607], [4.2892, -13.0405, -4.3311], [6.4709, -12.998, -8.3878], [-6.4838, -8.6502, -2.7735], [-6.4913, -10.8364, -1.2691], [-6.4912, -10.8365, 1.2691], [-4.349, -10.8487, -2.8223], [-4.3488, -10.8486, -8.3695], [-4.289, -13.0402, -6.8606], [-4.2888, -13.0403, -4.3311], [-2.1744, -12.9808, -8.422], [-2.1707, -8.6394, -2.8076], [-2.2227, -10.7891, -1.2591], [-2.2224, -10.7891, -9.9327], [-0.0001, -10.6776, -2.6779], [0.0001, -10.6775, -8.5139], [-0.0001, -12.7138, -6.9642], [0.0002, -12.7137, -4.2277], [2.1743, -12.9808, -8.422], [2.1709, -8.6394, -2.8076], [2.2224, -10.7892, -1.2592], [2.2227, -10.7891, -9.9328], [4.3489, -10.8488, -2.8223], [4.362, -6.501, -8.4], [4.3415, -8.6626, -6.865], [4.3417, -8.6627, -4.3268], [6.4839, -8.6502, -8.4182], [6.484, -8.6502, -13.9653], [6.4911, -10.8364, -12.4609], [6.4913, -10.8364, -9.9227], [8.6619, -10.8596, -13.9801], [-2.174, -17.3508, -2.7697], [8.6102, -8.7098, -6.855], [8.6104, -8.7099, -15.5286], [-0.0002, -19.6542, -2.6779], [2.1743, -17.3507, -2.7697], [-8.6104, -8.7097, 4.3367], [-8.6101, -8.7098, -4.3369], [-6.484, -8.6503, 2.7736], [4.3197, -15.1658, -8.4044], [-6.5441, -6.4585, -1.2648], [-6.5439, -6.4587, 1.2648], [-4.362, -6.501, -2.7918], [-4.3617, -6.5009, -8.4], [-4.3417, -8.6624, -6.865], [-4.3415, -8.6625, -4.3267], [-2.1709, -8.6394, -8.3842], [-2.1686, -4.3331, -2.8061], [-2.1819, -6.4873, -1.2715], [-2.1816, -6.4874, -9.9203], [-0.0001, -6.4761, -2.7825], [0.0001, -6.476, -8.4094], [-0.0001, -8.6197, -6.8638], [0.0002, -8.6198, -4.328], [2.1707, -8.6395, -8.3842], [2.1689, -4.333, -2.806], [2.1816, -6.4873, -1.2714], [2.1819, -6.4874, -9.9203], [4.3617, -6.5011, -2.7918], [-6.4709, -12.998, -2.8041], [4.3421, -4.3331, -6.8668], [4.3423, -4.3332, -4.325], [-4.3196, -15.1658, -2.7875], [-4.3195, -15.1657, -8.4043], [6.5438, -6.4585, -12.4566], [6.5441, -6.4586, -9.927], [-2.1745, -17.3509, -8.4221], [6.4712, -12.9979, -13.9959], [-4.3424, -4.333, -6.8668], [-4.342, -4.3331, -4.325], [-2.1689, -4.3331, -8.3858], [8.662, -10.8595, -8.4035], [-2.1818, -2.1788, -1.2715], [-2.1815, -2.1788, -9.9204], [0.0, -2.1904, -2.7825], [0.0001, -2.1903, -8.4093], [-0.0001, -4.3332, -6.865], [0.0002, -4.3333, -4.3269], [2.1687, -4.3331, -8.3858], [-8.6619, -10.8594, 2.7883], [2.1817, -2.1787, -1.2715], [2.1819, -2.1788, -9.9204], [-6.471, -12.998, 2.804], [0.0001, -19.6542, -8.5139], [-0.0001, -0.0466, -6.8637], [0.0001, -0.0467, -4.328], [-8.662, -10.8595, -2.7884], [-0.0001, -17.3914, 0.0002], [-0.0001, -15.1659, -5.5958], [4.329, -12.9992, -11.1918], [-6.455, -10.8743, -5.596], [-4.3289, -12.9992, -0.0001], [-2.2108, -10.7924, -5.596], [0.0, -12.9402, 0.0002], [2.2109, -10.7925, -5.596], [4.3777, -8.6246, -11.1917], [6.4551, -10.8744, -5.5959], [8.622, -8.7066, -11.1918], [-8.6221, -8.7066, 0.0], [-6.5039, -6.4996, -5.5959], [-4.3777, -8.6246, 0.0], [-2.1839, -6.4907, -5.5958], [0.0, -8.6496, 0.0], [2.184, -6.4908, -5.5959], [4.3591, -4.3331, -11.1918], [6.5039, -6.4998, -5.5959], [-4.359, -4.3331, 0.0], [-2.1839, -2.1755, -5.5959], [0.0, -4.3331, 0.0001], [2.1839, -2.1756, -5.5959], [0.0001, -0.0165, 0.0]]}}}, "along c": "The search found no route that advances without end."}, "for reference, copper's vacancy, calculated alike": {"migration barrier, eV": {"r²SCAN": 0.81, "PBEsol": 0.82, "RPBE": 0.69}, "activation energy, with its formation, eV": {"r²SCAN": 1.96, "PBEsol": 2.07, "RPBE": 1.68}}, "doubts": ["Some of these results are doubtful; see the notes after them."], "notes_on_the_results": {"doubts": ["The potential's search left paths untried or unsettled that might be lower."]}, "run_times": ["r²SCAN relaxation of the crystal, and its stresses in each functional, in our DFT code (5 atoms): 65 s on 16 vCPUs (AMD EPYC).", "r²SCAN relaxation in our DFT code, 2 runs (124 to 125 atoms): 7 to 9 s each on one H200.", "r²SCAN single point, with a search for lower electronic states, in our DFT code, 2 runs (124 to 125 atoms): 12 to 16 s each on one H200.", "PBEsol single point, with a search for lower electronic states, in our DFT code, 2 runs (124 to 125 atoms): 11 s each on one H200.", "RPBE single point, with a search for lower electronic states, in our DFT code, 2 runs (124 to 125 atoms): 11 s each on one H200.", "r²SCAN vibrations in our DFT code, 2 runs (125 atoms): 11 to 12 s each on one H200.", "search for forms and paths on a learned potential (124 atoms): 6,111 s on 16 vCPUs (AMD EPYC).", "r²SCAN single points on proposed structures in our DFT code (124 atoms): 10 s on one H100.", "r²SCAN climbing-image elastic band in our DFT code (124 atoms): 26 s on one H100.", "r²SCAN vibrations, for some of the atoms, in our DFT code, 4 runs (124 atoms): 41 to 75 s each on one H100.", "r²SCAN single point, with a search for lower electronic states, in our DFT code (124 atoms): 16 s on one H100.", "PBEsol single point, with a search for lower electronic states, in our DFT code (124 atoms): 13 s on one H100.", "RPBE single point, with a search for lower electronic states, in our DFT code (124 atoms): 14 s on one H100."]}